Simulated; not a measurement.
{"series": "On chlorinated monoclinic HfO₂(-111), with 9.2 Cl per nm², one Hf atom takes one PMe₃ after another", "what_changes": "their number", "about": "These values are gathered from the members' own records, and the series may have further members that aren't given here. A pair of members is compared in the methods that have both. The methods disagree on it if two put it in opposite orders, each by more than any stated margin, and it's otherwise too close to tell if one is within that margin. Signs are counted likewise. A percentage is null where the mean size is within the margin. Agreement between methods doesn't show that they're right.", "quantities": [{"quantity": "the energy of the whole removal from this site, in eV", "methods_and_checks": ["A model of a step in thermal atomic layer etching. Materials and reagents are varied systematically, so this pair needn't be a known or workable etch. Each value is the energy of its equation's right side less the left, so a large positive one is a very unfavourable step. What isn't in square brackets is a gas. Each gas is the one written molecule, though some would condense or form dimers, as those of Al and Ga do strongly. Plane-wave PAW DFT, with no zero-point terms. Learned potentials proposed the structures, r²SCAN+rVV10 converged them, and any other method is a single point on those. RPBE has no dispersion term, so can put a state that dispersion binds, as it does a large adsorbed molecule, far too high. This sort of step hasn't been checked against measurements on surfaces. With two or more ligands on the atom, one search alone can miss a far lower form. "], "members": [{"member": "1", "note": "[surface] + PMe₃ → [vacancy] + HfCl₄(PMe₃). It starts from a rebuilt surface, 0.76 eV below the prepared one in r²SCAN+rVV10, in which the Hf atom has already come out onto the surface, 3.2 Å from its site, and has 5 Cl and 1 O as neighbours. Some O and Cl have also changed sites. Around the vacancy, 1 of the surface's own O has changed site. That state's energy includes this, on which the methods can differ much. Its own record lists a doubt.", "r²SCAN+rVV10": 1.17, "HSE06-D3(BJ)": 1.38, "rev-vdW-DF2": 0.88, "ωB97M-V": 1.43}, {"member": "2", "note": "[surface] + 2 PMe₃ → [vacancy] + HfCl₄(PMe₃)₂. It starts from a rebuilt surface, 0.76 eV below the prepared one in r²SCAN+rVV10, in which the Hf atom has already come out onto the surface, 3.2 Å from its site, and has 5 Cl and 1 O as neighbours. Some O and Cl have also changed sites. Around the vacancy, 1 of the surface's own O has changed site. That state's energy includes this, on which the methods can differ much. Its own record lists a doubt.", "r²SCAN+rVV10": 0.18, "HSE06-D3(BJ)": 0.35, "rev-vdW-DF2": 0.02, "ωB97M-V": 0.44}]}]}